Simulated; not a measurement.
{"series": "Paramagnetic pairs with Te on a site of P in zinc-blende GaP, at the charge +1", "what_changes": "its partner (a small v is a vacancy)", "about": "These values are gathered from the members' own records, and the series may have further members that aren't given here. A pair of members is compared in the methods that have both. The methods disagree on it if two put it in opposite orders, each by more than any stated margin, and it's otherwise too close to tell if one is within that margin. Signs are counted likewise. A percentage is null where the mean size is within the margin. Agreement between methods doesn't show that they're right.", "quantities": [{"quantity": "the principal hyperfine coupling of ⁶⁹Ga, for the shell and along the axis where it's largest in HSE06, in MHz", "methods_and_checks": ["These are calculated by DFT in VASP, in HSE06, a dielectric-dependent PBE0, r²SCAN and PBEsol, all at HSE06's static structure, with no spin–orbit coupling. Even in the hybrids, a small isotropic part can be off by tens of per cent or more for that reason, as each record's tests on radicals show. Each cell has one k-point. For the same spin density a coupling goes as 1/S. Against measured couplings, HSE06's median error in size was 7% for nuclei other than transition-metal guests' own, which passed our check, and 39% for those, which missed it: d³ and d⁵ ions were too small, and the d⁷ and d⁸ ions of Co, Ni and Cu too large."], "members": [{"member": "H_i, S = 1/2", "note": "never the lowest charge", "HSE06": 1347.0, "DD-PBE0": 1276.0, "r²SCAN": 1288.0, "PBEsol": 1185.0}, {"member": "O_P, S = 1/2", "note": "never the lowest charge", "HSE06": 1812.0, "DD-PBE0": 1602.0, "r²SCAN": 1778.0, "PBEsol": 1321.0}, {"member": "S_P, S = 1/2", "note": "never the lowest charge. In PBEsol this coupling differs between the one k-point and a mesh by 10% of the larger.", "HSE06": 2108.0, "DD-PBE0": 1945.0, "r²SCAN": 1999.0, "PBEsol": 1601.0}, {"member": "Si_Ga, S = 1/2", "note": "never the lowest charge", "HSE06": 72.0, "DD-PBE0": 74.0, "r²SCAN": 79.2}, {"member": "v_Ga, S = 3/2", "note": "another state is close. In PBEsol this coupling differs between the one k-point and a mesh by 12% of the larger.", "HSE06": -22.6, "DD-PBE0": -19.9, "r²SCAN": -19.7, "PBEsol": -15.0}, {"member": "v_P, S = 1/2", "note": "never the lowest charge. In PBEsol this coupling differs between the one k-point and a mesh by 11% of the larger.", "HSE06": 1821.0, "DD-PBE0": 1683.0, "r²SCAN": 1763.0, "PBEsol": 1514.0}]}, {"quantity": "the principal hyperfine coupling of ³¹P, for the shell and along the axis where it's largest in HSE06, in MHz", "methods_and_checks": ["These are calculated by DFT in VASP, in HSE06, a dielectric-dependent PBE0, r²SCAN and PBEsol, all at HSE06's static structure, with no spin–orbit coupling. Even in the hybrids, a small isotropic part can be off by tens of per cent or more for that reason, as each record's tests on radicals show. Each cell has one k-point. For the same spin density a coupling goes as 1/S. Against measured couplings, HSE06's median error in size was 7% for nuclei other than transition-metal guests' own, which passed our check, and 39% for those, which missed it: d³ and d⁵ ions were too small, and the d⁷ and d⁸ ions of Co, Ni and Cu too large."], "members": [{"member": "H_i, S = 1/2", "note": "never the lowest charge", "HSE06": 95.5, "DD-PBE0": 111.0, "r²SCAN": 105.0}, {"member": "O_P, S = 1/2", "note": "never the lowest charge", "HSE06": 110.0, "DD-PBE0": 97.4, "r²SCAN": 117.0, "PBEsol": 78.5}, {"member": "S_P, S = 1/2", "note": "never the lowest charge", "HSE06": 282.0, "DD-PBE0": 262.0, "r²SCAN": 276.0}, {"member": "Si_Ga, S = 1/2", "note": "never the lowest charge. In PBEsol this coupling differs between the one k-point and a mesh by 15% of the larger.", "HSE06": 209.0, "DD-PBE0": 214.0, "r²SCAN": 217.0, "PBEsol": 213.0}, {"member": "v_Ga, S = 3/2", "note": "another state is close", "HSE06": 253.0, "r²SCAN": 265.0, "PBEsol": 191.0}, {"member": "v_P, S = 1/2", "note": "never the lowest charge", "HSE06": 145.0, "DD-PBE0": 137.0, "r²SCAN": 152.0, "PBEsol": 127.0}]}]}